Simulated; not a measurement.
{"title": "Ordered monolayers of R–PO(OH)₂ (R = dodecyl) on bare Au(111)", "method": "Plane-wave PAW DFT in VASP 6.6.1, at 0 K with no vibrations. rev-vdW-DF2 relaxed the structures, and r²SCAN+rVV10, optB88-vdW and BEEF-vdW are single points on those. The three vdW-DFs use VASP's recommended PAW datasets at 500 eV, and r²SCAN+rVV10 harder ones at 600 eV. The single points have real-space projectors, a dipole correction and on a metal a finer mesh of k-points than the relaxations. Smearing is Gaussian, of 0.15 eV on a metal and otherwise 0.03, and energies are extrapolated to none. At each density, rigid molecules with extended chains were packed from random starts, the learned potential PET-MAD-S with D3 relaxed and varied the best of those, and DFT relaxed the lowest few. The free molecule is the lowest of up to four conformers, with its chain extended.", "known_errors": "This kind of calculation missed our marks against measured monolayers, each of which was compared at its measured density, or else at the one with the lowest energy per molecule. For 33 layers the change of work function was off by 0.5 to 0.6 eV (69 to 87%, by the functional), mostly too negative, which is about as poor as guessing one value. Only 8 of those were measured from a clean face, and there rev-vdW-DF2 was off by 0.4 eV (56%). The tilts of 22 were off by 23° (109%), mostly too large. The thicknesses of 13 were off by 18%, and the densities of 18 by 19%, both mostly too small. The energies are unchecked. A second, harder search of 55 random layers found a packing over 0.1 eV lower for 3 of them, by up to 0.3 eV (16%). It moved their changes of work function, which depend strongly on the packing, by about 0.14 eV (12%) on average, and by up to 1.6 eV. Finer k-points moved 16 layers' energies by at most 0.02 eV (0.3% on average). The layer is a perfect crystal with at most three molecules in its cell, on a flat face. So small a cell can space the heads unevenly, which overstates a layer's crowding. A real layer has disordered chains, domains and pinholes, and may rebuild the face, as thiolates do on Cu, Ag and Au by binding adatoms. The search started from the stated form of the head, with acidic protons free to move, so another form may be lower. No barrier to forming the layer, or to its falling apart, was calculated. The energies leave out the entropy that a gas loses on binding, and any solvent, so they don't by themselves say which density forms. ", "face": {"name": "bare Au(111)", "made": "The slab was cut from the bulk crystal, with 4 atomic layers. The lowest 2 are held at the bulk's places. It keeps the lattice constants of r²SCAN+rVV10, and was relaxed again in each layer's own cell.", "caveat": "The slab lacks the real face's herringbone reconstruction."}, "molecule": {"formula": "C₁₂H₂₇O₃P", "smiles": "OP(=O)(O)CCCCCCCCCCCC", "R": "dodecyl"}, "equation": "R–PO(OH)₂ → RPO₃* + H₂", "notation": "* marks what is on the face, and a negative energy is downhill from the clean face and the gas. A tilt is from the face's normal, and the thickness runs from the clean face's highest atom to each molecule's highest, both other than H, and is averaged over the cell's molecules. The change of work function is that of the vacuum level over the face, against that under the slab.", "layers": [{"molecules_per_nm²": 4.58, "area_per_molecule_Å²": 21.8, "molecules_in_the_cell": 1, "k_points": "9×9", "energy_of_the_equation_per_molecule_eV": {"rev-vdW-DF2": 0.35, "r²SCAN+rVV10": 0.26, "optB88-vdW": -0.16, "BEEF-vdW": 1.07}, "energy_per_area_in_rev-vdW-DF2_eV_per_nm²": 1.6, "change_of_work_function_eV": {"rev-vdW-DF2": -0.06, "r²SCAN+rVV10": 0.29, "optB88-vdW": 0.03, "BEEF-vdW": 0.29}, "work_function_of_the_clean_slab_eV": {"rev-vdW-DF2": 5.44, "r²SCAN+rVV10": 5.25, "optB88-vdW": 5.46, "BEEF-vdW": 5.34}, "tilt_of_each_tail_degrees": [38], "thickness_Å": 15.1, "gauche_bonds_within_the_cell's_tails": 0, "each_molecule's_bonds_to_the_face_Å": ["O–Au 2.11, O–Au 2.13, O–Au 2.16"], "packings_relaxed_with_the_potential": 67, "DFT's_other_packings_above_it_eV_per_molecule": [0.0, 0.08]}, {"molecules_per_nm²": 3.92, "area_per_molecule_Å²": 25.5, "molecules_in_the_cell": 2, "k_points": "4×9", "energy_of_the_equation_per_molecule_eV": {"rev-vdW-DF2": 0.3, "r²SCAN+rVV10": 0.23, "optB88-vdW": -0.17, "BEEF-vdW": 0.92}, "energy_per_area_in_rev-vdW-DF2_eV_per_nm²": 1.2, "change_of_work_function_eV": {"rev-vdW-DF2": 0.03, "r²SCAN+rVV10": 0.29, "optB88-vdW": 0.08, "BEEF-vdW": 0.35}, "work_function_of_the_clean_slab_eV": {"rev-vdW-DF2": 5.49, "r²SCAN+rVV10": 5.3, "optB88-vdW": 5.51, "BEEF-vdW": 5.39}, "tilt_of_each_tail_degrees": [44, 46], "thickness_Å": 13.8, "gauche_bonds_within_the_cell's_tails": 0, "each_molecule's_bonds_to_the_face_Å": ["O–Au 2.14, O–Au 2.14, O–Au 2.16", "O–Au 2.10, O–Au 2.14, O–Au 2.16"], "packings_relaxed_with_the_potential": 80, "DFT's_other_packings_above_it_eV_per_molecule": [0.01, 0.15]}, {"molecules_per_nm²": 3.43, "area_per_molecule_Å²": 29.1, "molecules_in_the_cell": 1, "k_points": "8×8", "energy_of_the_equation_per_molecule_eV": {"rev-vdW-DF2": 0.33, "r²SCAN+rVV10": 0.28, "optB88-vdW": -0.12, "BEEF-vdW": 0.83}, "energy_per_area_in_rev-vdW-DF2_eV_per_nm²": 1.1, "change_of_work_function_eV": {"rev-vdW-DF2": -0.08, "r²SCAN+rVV10": 0.14, "optB88-vdW": -0.02, "BEEF-vdW": 0.23}, "work_function_of_the_clean_slab_eV": {"rev-vdW-DF2": 5.47, "r²SCAN+rVV10": 5.28, "optB88-vdW": 5.49, "BEEF-vdW": 5.37}, "tilt_of_each_tail_degrees": [50], "thickness_Å": 13.1, "gauche_bonds_within_the_cell's_tails": 0, "each_molecule's_bonds_to_the_face_Å": ["O–Au 2.14, O–Au 2.17, O–Au 2.19"], "packings_relaxed_with_the_potential": 80}], "between_the_densities": {"molecules_per_nm²_with_the_lowest_energy_per_molecule": {"rev-vdW-DF2": 3.92, "r²SCAN+rVV10": 3.92, "optB88-vdW": 3.92, "BEEF-vdW": 3.43}, "one_density_is_within_0.05_eV_of_the_lowest_in_every_method": false, "energy_of_each_added_molecule_eV": {"from 3.43 to 3.92 per nm²": {"rev-vdW-DF2": 0.1, "r²SCAN+rVV10": -0.1, "optB88-vdW": -0.5, "BEEF-vdW": 1.5}, "from 3.92 to 4.58 per nm²": {"rev-vdW-DF2": 0.6, "r²SCAN+rVV10": 0.5, "optB88-vdW": -0.1, "BEEF-vdW": 2.0}}, "note": "An added molecule's energy is a small difference between two layers, which magnifies their errors several times."}, "structure_of_one_layer": {"molecules_per_nm²": 4.58, "cell_Å": [[-0.0, 5.022, 0.0], [-4.349, -2.511, 0.0], [0.0, 0.0, 42.0]], "atoms_Å": ["Au -2.90 1.67 1.00 held", "Au -1.45 0.84 3.37 held", "Au -0.00 -0.00 5.76", "Au -2.87 1.71 8.10", "Au -1.45 -0.84 1.00 held", "Au 0.00 3.35 3.37 held", "Au -2.88 -0.00 5.76", "Au -1.50 -0.80 8.15", "Au 0.00 1.67 1.00 held", "Au -2.90 -1.67 3.37 held", "Au -1.46 2.52 5.76", "Au -0.01 1.64 8.06", "O 1.31 4.07 10.22", "P 0.04 3.31 10.67", "O -1.26 4.06 10.29", "O 0.03 1.84 10.16", "C 0.14 3.16 12.47", "C -0.93 2.25 13.08", "C -0.56 1.83 14.50", "C -1.56 0.88 15.15", "C -1.11 0.39 16.53", "C -2.09 -0.58 17.19", "C -1.62 -1.10 18.54", "C -2.60 -2.06 19.21", "C -2.10 -2.59 20.56", "C -3.09 -3.54 21.24", "C -2.60 -4.04 22.60", "C -3.59 -4.98 23.28", "H 1.15 2.73 12.64", "H 0.13 4.17 12.90", "H -1.04 1.35 12.44", "H -1.91 2.76 13.06", "H -0.43 2.73 15.14", "H 0.44 1.34 14.48", "H -2.54 1.37 15.24", "H -1.71 0.00 14.49", "H -0.94 1.26 17.20", "H -0.12 -0.11 16.43", "H -2.28 -1.43 16.51", "H -3.07 -0.07 17.31", "H -1.42 -0.24 19.22", "H -0.64 -1.60 18.42", "H -3.57 -1.55 19.35", "H -2.80 -2.91 18.53", "H -1.89 -1.73 21.23", "H -1.13 -3.10 20.42", "H -4.06 -3.02 21.37", "H -3.29 -4.40 20.58", "H -1.63 -4.56 22.47", "H -2.39 -3.18 23.26", "H -3.21 -5.34 24.25", "H -4.55 -4.47 23.47", "H -3.80 -5.86 22.66"]}, "run_times": ["rev-vdW-DF2 relaxation of a molecule in VASP, with the learned potential PET-MAD-S choosing the steps, 4 runs (43 atoms): 391 to 605 s each on 32 vCPUs (AMD EPYC, Intel Xeon).", "single points of a molecule in VASP, in rev-vdW-DF2, optB88-vdW, BEEF-vdW (43 atoms): 412 s on 32 vCPUs (AMD EPYC).", "single points of a molecule in VASP, in r²SCAN+rVV10 (43 atoms): 683 s on 32 vCPUs (AMD EPYC).", "rev-vdW-DF2 relaxation of a molecule in VASP, with the learned potential PET-MAD-S choosing the steps (2 atoms): 160 s on 8 vCPUs (AMD EPYC).", "single points of a molecule in VASP, in rev-vdW-DF2, optB88-vdW, BEEF-vdW (2 atoms): 206 s on 8 vCPUs (AMD EPYC).", "single points of a molecule in VASP, in r²SCAN+rVV10 (2 atoms): 183 s on 8 vCPUs (AMD EPYC).", "search over packings with the learned potential PET-MAD-S and D3, 2 runs (53 to 57 atoms): 222 to 295 s each on 16 vCPUs (AMD EPYC).", "rev-vdW-DF2 relaxation in VASP, with the learned potential PET-MAD-S choosing the steps, 9 runs (53 to 110 atoms): 603 to 2,569 s each on 32 vCPUs (AMD EPYC, Intel Xeon).", "rev-vdW-DF2 relaxation in VASP, with the learned potential PET-MAD-S choosing the steps, 8 runs (12 to 28 atoms): 476 to 1,769 s each on 16 vCPUs (AMD EPYC).", "single points in VASP, in rev-vdW-DF2, optB88-vdW, BEEF-vdW, 4 runs (53 to 110 atoms): 1,416 to 3,186 s each on 32 vCPUs (AMD EPYC).", "single points in VASP, in r²SCAN+rVV10, 6 runs (12 to 110 atoms): 1,456 to 6,382 s each on 32 vCPUs (AMD EPYC, Intel Xeon).", "single points in VASP, in rev-vdW-DF2, with spin, 3 runs (53 to 110 atoms): 656 to 838 s each on 32 vCPUs (AMD EPYC, Intel Xeon).", "single points in VASP, in rev-vdW-DF2, optB88-vdW, BEEF-vdW, 4 runs (12 to 28 atoms): 998 to 2,439 s each on 16 vCPUs (AMD EPYC).", "search over packings with the learned potential PET-MAD-S and D3 (110 atoms): 493 s on 32 vCPUs (AMD EPYC)."]}